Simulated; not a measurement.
{"subject": "a clean grain boundary", "material": "CoSi2 (fluorite)", "boundary": "Σ5 (310)[001] symmetric tilt boundary", "method": "Plane-wave PAW DFT in our DFT code, at 0 K, without vibrations or spin–orbit coupling. The cell is a periodic bicrystal of 174 atoms, with two equivalent boundaries about 12 Å apart. r²SCAN relaxed its atoms (to 0.01 eV/Å, from a shaken start in place of the program's test for saddles) and its third vector, with the other two held at r²SCAN's bulk lattice. The boundary's energy is the bicrystal's excess over the perfect crystal, on the same k-points in the plane. The work of separation is the energy to part one boundary into two faces in the same repeat, so it has no plastic work and no larger reconstruction. The faces are as the cut leaves them, and may keep part of the boundary. They may also be rough, or rebuild within that repeat as they relax. r²SCAN relaxed the faces on a coarser mesh, and their energy is on the bicrystal's. The values in PBEsol and RPBE are single points on r²SCAN's structures, scaled evenly to each method's own bulk volume. The bicrystal's mesh has 40 k-points, a Gaussian smearing of 0.15 eV is extrapolated to none, and the smooth cutoff's middle is 510 eV in r²SCAN, 450 eV in PBEsol and 450 eV in RPBE. The search for lower electronic states was on for these energies.", "search": "Potentials only proposed the structures. 6,984 trials, many with annealing, varied the grains' slide and the boundary's number of atoms, in repeats of up to 2 coincidence cells, at the crystal's own composition. Most ran on the learned potential NEP89, and the learned potential PET-MAD ranked the best. The first two searches, which were independent, did not end on the same energy. r²SCAN relaxed 6 candidates, and this is the lowest that ended soundly, or the simplest within 0.003 J/m² plus 0.7% of it. The cut is the weakest that the potential found in 487 trials. It tried flat and wavy cuts, and others from annealing which side each atom goes to, on a fitted count of broken bonds.", "lab_check": "Our energies of conducting compounds' boundaries have no lab check, as we found no usable measurement.", "our_tests": "These are of samples from all our crystals. Of 62 boundaries searched again, about three times as long and from other seeds, 4 fell by 3 to 5% in energy and no other by over 1%. In 30, grains 1.7 times as thick changed the energy by 1.3% on average (at most 6.5%), and the excess volume by 0.03 Å (10% of its mean). Relaxing 13 again, with no symmetry and the program's own tolerances and test for saddles, left 12 within 0.5%, while one grain of the other transformed. On six, VASP's r²SCAN was within 3% of our DFT code's in the work of separation, and in the energy within 4%, or 0.003 J/m² for a twin of 0.02.", "doubts": ["Its work of separation is an upper bound, as a larger repeat or a further search may find a weaker cut.", "Some of these results are doubtful; see the notes after them."], "geometry": {"relation": "The upper grain is the lower one turned by 180° about the boundary's normal.", "disorientation_deg": 36.9, "lower_grain's_directions": {"x": "[001]", "y": "[1-30]"}, "r²SCAN_lattice_constants_A": [5.316, 5.316, 5.316], "in_series": ["symmetric tilt about [001], at 36.9° (the tilt angle, which is 0° on (100))", "the misorientation of the (310) twin, on other planes through [001], at 0° (the plane's inclination to (310))"]}, "boundary_energy_J_m2": {"r²SCAN": 1.29, "PBEsol": 1.173, "RPBE": 1.019}, "work_of_separation_J_m2": {"r²SCAN": 3.27, "PBEsol": 3.47, "RPBE": 2.63}, "agreement": "The methods agree on the sign of the boundary's energy, and span 21% of r²SCAN's value. The methods agree on the sign of the work of separation, and span 26% of r²SCAN's value.", "r²SCAN_plain_faces": {"about": "r²SCAN relaxed the perfect crystal's slab, 14 Å thick or more and in its smallest repeat, at the flat cut on this plane that the potential found weakest. Where the grains' planes differ, it's the mean of their two slabs. The work to those faces is the work of that cleaving less the boundary's energy.", "work_of_cleaving_the_perfect_crystal_J_m2": 4.74, "work_of_separation_to_those_faces_J_m2": 3.45}, "r²SCAN_form": {"about": "A bond joins unlike atoms within 2.88 Å, so any between like atoms go uncounted. An atom is disturbed if its nearest shells, of twelve or more atoms, lie, as a root mean square, over a tenth of the shortest bond from their places in either grain. A hole's radius is the distance from its middle to the nearest nucleus. Counts are for one boundary.", "excess_volume_A3_per_A2": 0.22, "repeat_in_coincidence_cells": 2, "repeat's_area_A2": 89.4, "the_boundary's_plane_is": "no mirror or glide plane", "disturbed_atoms_per_nm2": 56.0, "net_bonds_missing_per_nm2": 7.8, "bonds_cut_in_separation_per_nm2": 26.9, "shortest_distances_A": {"bicrystal": {"Co–Co": 2.49, "Co–Si": 2.18, "Si–Si": 2.38}, "bulk": {"Co–Co": 3.76, "Co–Si": 2.3, "Si–Si": 2.66}}, "roomiest_hole's_radius_A": {"bicrystal": 2.49, "bulk": 2.3}}, "r²SCAN_sites": {"about": "The 12 most disturbed of the boundary's unlike sites, and then the bulk's.", "columns": ["element", "height_over_the_boundary_A", "in_each_repeat", "bonds", "shortest_bond_A", "mean_bond_A", "voronoi_volume_A3", "bader_charge_e"], "rows": [["Co", -0.17, 1, 6, 2.28, 2.44, 12.4, -0.2], ["Si", 0.96, 1, 1, 2.18, 2.18, 15.0, -0.02], ["Si", -0.02, 1, 3, 2.24, 2.26, 13.5, 0.29], ["Si", 0.01, 1, 4, 2.25, 2.29, 13.7, 0.26], ["Si", -0.02, 1, 5, 2.28, 2.33, 13.3, 0.35], ["Si", -0.07, 1, 4, 2.33, 2.36, 13.3, 0.24], ["Co", -0.45, 1, 6, 2.23, 2.31, 12.8, -0.63], ["Co", 0.03, 1, 9, 2.31, 2.47, 12.7, -0.49], ["Si", -0.19, 1, 5, 2.34, 2.46, 13.6, 0.28], ["Co", 0.06, 1, 9, 2.24, 2.43, 12.0, -0.7], ["Co", 1.21, 1, 7, 2.22, 2.35, 11.5, -0.73], ["Si", -1.3, 1, 4, 2.25, 2.28, 13.0, 0.43], ["Co", "bulk", null, 8, 2.3, 2.3, 10.6, -1.16], ["Si", "bulk", null, 4, 2.3, 2.3, 13.5, 0.58]]}, "r²SCAN_other_forms": [{"repeat_in_coincidence_cells": 2, "boundary_energy_J_m2": 1.298, "excess_volume_A3_per_A2": 0.23}, {"repeat_in_coincidence_cells": 2, "boundary_energy_J_m2": 1.31, "excess_volume_A3_per_A2": 0.25}], "r²SCAN_structure": {"about": "The relaxed bicrystal, in Cartesian Å. One boundary lies at z = 12.41, and the other at about 0.", "cell": [[10.631, 0.0, 0.0], [0.0, 8.405, 0.0], [0.0, 0.0, 24.816]], "atoms": ["Si 3.66 7.07 0.01", "Co 2.72 0.79 0.03", "Co 8.02 0.85 0.06", "Si 0.06 6.96 0.96", "Si 9.30 2.71 1.14", "Si 1.30 2.67 1.15", "Si 3.94 2.69 1.15", "Si 6.72 2.50 1.17", "Co 5.47 6.51 1.21", "Co 7.83 4.40 1.83", "Si 1.42 0.26 1.95", "Si 9.24 0.24 1.96", "Co 2.63 4.32 1.97", "Si 4.04 0.05 1.97", "Si 6.63 0.03 1.98", "Co 5.31 1.78 2.72", "Si 9.26 6.00 2.77", "Co 10.61 1.85 2.80", "Si 1.36 5.99 2.81", "Si 3.98 5.97 2.87", "Si 6.68 6.01 3.00", "Si 9.23 3.53 3.61", "Co 2.66 7.72 3.63", "Si 6.61 3.48 3.65", "Si 1.34 3.51 3.66", "Si 3.98 3.47 3.67", "Co 8.00 7.73 3.67", "Co 10.60 5.19 4.44", "Si 1.32 0.99 4.49", "Si 4.00 0.98 4.49", "Si 6.62 0.97 4.50", "Si 9.30 1.00 4.51", "Co 5.30 5.15 4.56", "Si 1.32 6.86 5.32", "Co 7.94 2.66 5.32", "Si 3.98 6.86 5.34", "Si 9.30 6.87 5.34", "Co 2.66 2.64 5.34", "Si 6.64 6.87 5.37", "Si 1.33 4.36 6.13", "Si 9.29 4.35 6.15", "Co 10.62 0.14 6.17", "Co 5.31 0.15 6.20", "Si 3.98 4.32 6.21", "Si 6.64 4.33 6.22", "Si 9.28 1.83 7.01", "Si 1.32 1.82 7.02", "Co 2.65 6.02 7.02", "Co 7.97 6.04 7.02", "Si 3.97 1.81 7.06", "Si 6.64 1.83 7.06", "Co 0.01 3.53 7.81", "Si 1.33 7.71 7.81", "Si 9.28 7.74 7.85", "Si 3.99 7.69 7.88", "Si 6.62 7.69 7.89", "Co 5.32 3.51 7.92", "Si 9.35 5.25 8.66", "Si 1.30 5.23 8.68", "Si 6.71 5.16 8.70", "Si 3.93 5.16 8.71", "Co 2.60 0.94 8.75", "Co 7.96 0.97 8.77", "Si 9.31 2.66 9.44", "Si 3.90 2.70 9.49", "Si 1.30 2.68 9.51", "Co 0.00 7.04 9.55", "Co 5.31 6.78 9.63", "Si 6.67 2.75 9.65", "Si 3.97 0.09 10.35", "Co 8.18 4.37 10.37", "Si 6.60 0.09 10.38", "Co 2.55 4.35 10.44", "Si 9.28 0.28 10.57", "Si 1.28 0.30 10.58", "Si 1.38 6.22 11.10", "Si 9.23 6.23 11.11", "Co 5.18 1.84 11.13", "Si 3.90 6.05 11.17", "Si 6.69 5.87 11.18", "Co 10.55 2.11 11.29", "Co 0.02 4.67 11.96", "Si 4.25 3.76 12.21", "Co 6.59 3.61 12.23", "Si 1.76 3.10 12.34", "Si 8.83 3.25 12.38", "Si 3.38 1.25 12.38", "Si 6.98 1.33 12.41", "Co 7.91 7.62 12.44", "Co 2.61 7.56 12.47", "Si 10.57 1.44 13.37", "Si 1.33 5.70 13.55", "Si 9.33 5.73 13.55", "Si 6.69 5.71 13.56", "Si 3.91 5.90 13.58", "Co 5.16 1.90 13.62", "Co 2.80 4.00 14.24", "Si 9.21 8.15 14.36", "Si 1.40 8.17 14.37", "Co 8.00 4.08 14.38", "Si 6.59 8.36 14.38", "Si 4.00 8.37 14.39", "Co 5.32 6.63 15.13", "Si 1.37 2.41 15.18", "Co 0.03 6.55 15.21", "Si 9.27 2.41 15.22", "Si 6.65 2.44 15.28", "Si 3.95 2.40 15.41", "Si 1.40 4.87 16.02", "Co 7.98 0.69 16.04", "Si 4.02 4.92 16.06", "Si 9.29 4.90 16.07", "Si 6.65 4.93 16.07", "Co 2.63 0.68 16.08", "Co 0.03 3.22 16.84", "Si 9.32 7.42 16.90", "Si 6.63 7.42 16.90", "Si 4.01 7.43 16.91", "Si 1.33 7.40 16.92", "Co 5.33 3.26 16.97", "Si 9.31 1.54 17.73", "Co 2.69 5.74 17.73", "Si 6.65 1.54 17.74", "Si 1.33 1.53 17.75", "Co 7.97 5.76 17.75", "Si 3.99 1.53 17.78", "Si 9.30 4.05 18.53", "Si 1.35 4.05 18.56", "Co 0.01 8.26 18.58", "Co 5.33 8.26 18.61", "Si 6.66 4.09 18.62", "Si 3.99 4.07 18.63", "Si 1.35 6.58 19.42", "Si 9.31 6.58 19.43", "Co 7.98 2.38 19.43", "Co 2.66 2.37 19.43", "Si 6.66 6.59 19.47", "Si 3.99 6.58 19.47", "Co 10.62 4.87 20.22", "Si 9.30 0.70 20.22", "Si 1.36 0.67 20.25", "Si 6.64 0.71 20.28", "Si 4.01 0.71 20.30", "Co 5.32 4.89 20.33", "Si 1.28 3.16 21.07", "Si 9.33 3.17 21.09", "Si 3.92 3.24 21.11", "Si 6.70 3.24 21.12", "Co 8.03 7.47 21.16", "Co 2.67 7.44 21.17", "Si 1.32 5.74 21.85", "Si 6.73 5.71 21.90", "Si 9.33 5.72 21.91", "Co 10.63 1.36 21.96", "Co 5.32 1.63 22.03", "Si 3.96 5.66 22.06", "Si 6.66 8.32 22.75", "Co 2.46 4.04 22.78", "Si 4.03 8.32 22.78", "Co 8.08 4.06 22.85", "Si 1.36 8.12 22.97", "Si 9.35 8.11 22.99", "Si 9.25 2.19 23.51", "Si 1.40 2.17 23.52", "Co 5.45 6.57 23.54", "Si 6.73 2.35 23.58", "Si 3.94 2.54 23.59", "Co 0.08 6.29 23.70", "Co 10.61 3.74 24.37", "Si 6.38 4.64 24.62", "Co 4.04 4.79 24.64", "Si 8.87 5.31 24.75", "Si 1.80 5.15 24.79", "Si 7.25 7.15 24.79"]}, "notes_on_the_results": {"doubts": ["So one of another composition may be lower.", "Few or none of the search's random starts led straight to this form, so a lower one may well exist.", "On the final mesh the cleaved cell has a force of 0.2 eV/Å left.", "In r²SCAN the cleaved cell is spin-polarised."]}, "run_times": ["search for the boundary's low forms, on the learned potential NEP89 (in LAMMPS) and the learned potential PET-MAD, 8 runs: 1,195 to 1,631 s each on 16 vCPUs (AMD EPYC, Intel Xeon).", "r²SCAN relaxation of the bulk, in our DFT code (3 atoms): 19 s on 16 vCPUs (AMD EPYC).", "r²SCAN relaxation of one form of the boundary, with single points of it and of the perfect crystal, in our DFT code, 3 runs (174 to 186 atoms): 249 to 295 s each on 32 vCPUs (AMD EPYC).", "r²SCAN relaxation of one form of the boundary, with single points of it and of the perfect crystal, in our DFT code, 3 runs (90 atoms): 175 to 224 s each on 16 vCPUs (AMD EPYC).", "choice of the supercell (174 atoms): 3 s on 16 vCPUs (AMD EPYC).", "r²SCAN relaxation of the boundary's supercell, in our DFT code, 2 runs (174 atoms): 105 to 108 s each on 16 vCPUs (AMD EPYC).", "search for the weakest cut, on the learned potential PET-MAD (174 atoms): 134 s on 16 vCPUs (Intel Xeon).", "r²SCAN relaxation and single point of the cleaved cell, in our DFT code, 2 runs (174 atoms): 2,753 to 7,418 s each on 32 vCPUs (AMD EPYC).", "r²SCAN single points of the bicrystal and the perfect crystal, in our DFT code, 3 runs (174 to 186 atoms): 663 to 10,343 s each on 32 vCPUs (AMD EPYC, Intel Xeon).", "search for the weakest cut, by annealing on broken bonds and then on the learned potential PET-MAD (174 atoms): 969 s on 16 vCPUs (AMD EPYC).", "r²SCAN relaxation and single point of the cleaved cell, in our DFT code, 2 runs (51 to 174 atoms): 55 to 124 s each on one H100.", "PBEsol relaxation of the bulk, in our DFT code (3 atoms): 15 s on 16 vCPUs (AMD EPYC).", "PBEsol single points of the bicrystal and the perfect crystal, in our DFT code (174 atoms): 339 s on 32 vCPUs (AMD EPYC).", "PBEsol single point of the cleaved cell, in our DFT code (174 atoms): 29 s on one H100.", "RPBE relaxation of the bulk, in our DFT code (3 atoms): 15 s on 16 vCPUs (AMD EPYC).", "RPBE single points of the bicrystal and the perfect crystal, in our DFT code (174 atoms): 343 s on 32 vCPUs (AMD EPYC).", "RPBE single point of the cleaved cell, in our DFT code (174 atoms): 35 s on one H100.", "r²SCAN single points of the bicrystal and the perfect crystal, in our DFT code, in which at least one calculation stopped for want of memory: 5,400 s on 32 vCPUs (AMD EPYC).", "search for the perfect crystal's weakest flat cut, on the learned potential PET-MAD (51 atoms): 42 s on 8 vCPUs (AMD EPYC)."]}